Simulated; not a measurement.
{"formula": "Fr2LiPS4", "space_group": "Fddd", "property": "band gap", "method": {"name": "HSE06, without phonons or spin–orbit coupling, but for the values that name the coupling", "program": "dft", "known_error": "In our tests on 150 semiconductors to which it gave 1 to 4 eV, HSE06 missed the measured gap by 0.3 eV on average, and was up to about 1 eV too narrow in ionic ones."}, "notes": ["The change that spin–orbit coupling makes to the gap is from HSE06 made self-consistent with it.", "The remaining notes are on the crystal's structure and ground state.", "Nearly all the compounds of Fr from which the hull is built are copies of like elements' compounds, so a missing competing phase is likelier than usual."], "values": {"band_gap_eV": 3.89, "gap_type": "direct", "valence_top_at": "Γ", "conduction_bottom_at": "Γ", "least_direct_gap_eV": 3.89, "band_gap_with_spin_orbit_eV": 3.89, "least_direct_gap_with_spin_orbit_eV": 3.89}, "structure": {"origin_choice": 2, "cell": {"a": 5.835, "b": 13.559, "c": 24.576}, "sites": [["Fr", "16g", 0.125, 0.125, 0.3006], ["Li", "8a", 0.125, 0.125, 0.125], ["P", "8b", 0.125, 0.125, 0.625], ["S", "32h", 0.0821, 0.2888, 0.8271]], "relaxed_in": "r²SCAN+rVV10", "starting_structure": "a guess, made by putting other elements into another crystal's structure, with its cell estimated from like compounds, by learned potentials and a fit to DFT's volumes"}, "ground_state": {"method": "r²SCAN+rVV10", "program": "dft", "energy_above_hull_meV_per_atom": 0, "band_gap_eV": 3.12, "band_gap_with_spin_orbit_eV": 3.12, "magnetic_order": "none"}, "run_times": {"this_property": ["HSE06 single point with band energies (16 atoms, 15 k-points, bands at 7 k-points): 30 s on 32 vCPUs (Intel Xeon).", "HSE06 single point (16 atoms, 12 k-points): 14 s on 16 vCPUs (Intel Xeon).", "HSE06+SOC single point (16 atoms, 12 k-points): 9.6 min on 32 vCPUs (Intel Xeon).", "Together these used 5.5 vCPU-hours."]}}